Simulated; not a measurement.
{"formula": "FrPaTe3", "space_group": "Pm-3m", "property": "electric field gradients and quadrupole couplings", "method": {"name": "r²SCAN+rVV10", "program": "dft", "known_error": "In our tests on 74 crystals, 83 quadrupole couplings of various elements lay typically 10% from the measured ones, and within 25% four times in five, though small ones can be far off."}, "notes": ["The gradients are for atoms at rest. Vzz is the tensor's principal value of largest size.", "Spin–orbit coupling is left out, which can move the gradients at and beside Pa and Te. In our tests it moved some heavy elements' by next to nothing, and Bi's in Bi₂Se₃ by over half.", "The remaining notes are on the crystal's structure and ground state.", "Nearly all the compounds of Fr from which the hull is built are copies of like elements' compounds, so a missing competing phase is likelier than usual.", "Few compounds of Pa have been made, so a missing competing phase is likelier than usual.", "The ground state's two gaps alone don't show whether spin–orbit coupling has inverted the bands.", "Without spin–orbit coupling, a narrow gap in r²SCAN+rVV10 of a compound of Sb, Te, Hg or Tl can be too wide as well as too narrow.", "With spin–orbit coupling a gap in r²SCAN+rVV10 is usually too narrow, unless the bands are inverted, so it needn't be nearer the real one than the gap without."], "structure": {"cell": {"a": 5.923}, "sites": [["Fr", "1a", 0, 0, 0], ["Pa", "1b", 0.5, 0.5, 0.5], ["Te", "3c", 0, 0.5, 0.5]], "relaxed_in": "r²SCAN+rVV10", "starting_structure": "a guess, made by putting other elements into another crystal's structure, with its cell estimated from like compounds, by learned potentials and a fit to DFT's volumes"}, "values": {"sites": {"Fr": {"Vzz_1e21_V_per_m2": 0.0}, "Pa": {"Vzz_1e21_V_per_m2": 0.0}, "Te": {"Vzz_1e21_V_per_m2": -3.59, "asymmetry": 0.0, "Vzz_axis": "along ⟨100⟩ (towards a neighbouring Pa)"}}}, "ground_state": {"method": "r²SCAN+rVV10", "program": "dft", "energy_above_hull_meV_per_atom": 0, "magnetic_order": "none"}, "notes_on_the_results": {"notes": ["Among the atoms of Te, Vzz lies along 3 different directions.", "By Löwdin's projections, Te's p orbital along the axis of Vzz holds 1.39 electrons, and the two across it 1.52 each on average. These counts move charge from anions to cations, so they compare only between sites with like neighbours, and to about 0.03 electron. In our tests an imbalance of under 0.2 electron followed the gradient poorly."]}, "run_times": {"this_property": ["r²SCAN+rVV10 single point with electric field gradients (5 atoms, 256 k-points): 18 s on 4 vCPUs (Intel Xeon).", "r²SCAN+rVV10 single point (5 atoms, 256 k-points): 17 s on 4 vCPUs (Intel Xeon).", "Together these used 2.3 vCPU-minutes."]}}